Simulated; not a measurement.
{"title": "Diffusion of Ar through Ni₃Al, as an interstitial", "series": ["Ar in intermetallic compounds, between the sites", "Light impurities in Ni₃Al, between the sites"], "method": "Plane-wave PAW DFT in VASP 6.6.1, in a neutral periodic cell of the ideal crystal, of fixed size, with no spin–orbit coupling. The supercells have no spin, though PBEsol tested the guest's main structures for a moment. The learned potentials PET-MAD-S 1.6 and PET-OMat-S 1.0 proposed structures and shaped the optimiser's steps, and give none of the values. r²SCAN relaxed them with quicker settings: a coarse 2×2×2 k-mesh, a smearing of 0.2 eV, a cutoff of 400 eV, and softer PAW datasets, some with fewer semicore shells. Those also gave the guest's force constants, by central differences with the host held still. Its final energies are single points at 500 eV, with the recommended or harder datasets, on a 6×6×6 mesh in the coarse mesh's density (Harris's energy), extrapolated from a smearing of 0.1 eV to none. For those each structure was given any symmetry that it had within 0.1 Å, and stretched to those datasets' lattice, which was relaxed at 800 eV. r²SCAN+rVV10, PBEsol and RPBE gave single points at those structures on the coarse mesh, stretched to each one's own lattice (for r²SCAN+rVV10 only to first order, by the pressure), and take r²SCAN's correction for the mesh and its force constants. Each relaxed its own gases and elements.", "search": "Between them the potentials found 17 forms and tried 106 paths. r²SCAN's runs on those that could matter numbered 41 for single points, 6 for relaxations and 11 for searches for saddles. Each new saddle that converged was followed down to its ends. Twenty random cases were searched again, harder and from another seed but with the same potentials. They gave no path that was over 0.02 eV (1%) lower. The guest may push out a host atom that stays near, but the crystal has no other defect. In a real film, grain boundaries are often much faster than the lattice.", "definitions": "A migration barrier is the highest saddle of the lowest path found on which the guest can travel without end in those directions, over its lowest form. Directions are on the conventional cell's three axes. The diffusivity is a lone interstitial's, from harmonic transition-state theory for each hop found, summed over the crystal's network of them. It counts only the guest's own vibrations, and leaves out the host's, tunnelling, recrossing, expansion, melting and changes of phase. The theory fails where a barrier is under a few kT, and an error of 0.1 eV is 0.75 decades at 400 °C. The activation energy and D₀ are those of the tangent to ln D against 1/kT. The permeability is the interstitials' steady flux times a film's thickness, with 1 bar of each named gas on one side and no guest on the other. It assumes a dilute solution, surfaces in equilibrium with the gases, and that no compound of the guest forms, so under a reactive gas it's only a coefficient, to be scaled down to the guest's real activity. A relaxation volume is the defect's swelling of the crystal at a fixed shape: the rise in the cell's pressure times its volume, over the bulk modulus for an even scaling of the perfect crystal. A free crystal's can differ much where the crystal is anisotropic or its atoms shift under pressure, and a small one even in sign. The strain energy is roughly what the even swelling would release, and hasn't been taken off.", "known_errors": "We found no sound measurement for this sort of guest and host, so these values are unchecked. In tests, a still finer mesh moved barriers by up to 0.04 eV (3%) in eight cases, harder datasets at 600 eV by up to 0.01 eV (1%) in six, and a self-consistent density by as much in five. The fine mesh's own correction can be 0.2 eV (about 10%), so the path that the coarse one chose may not be quite the lowest. The cell's size wasn't tested. Relaxation volumes come from the coarse mesh, and were up to 12% off for five interstitials, and probably about 20% for copper's vacancy, though one doubtful test gave 50%. A hop that seemed to lie well under the highest had only one single point, which can miss its top.", "doubts": ["With spin, r²SCAN makes this crystal ferromagnetic. These runs leave that out.", "Some of these results are doubtful; see the notes after them."], "host": {"name": "Ni₃Al", "structure": "Cu₃Au type", "space_group": "Pm-3m (221)", "r²SCAN lattice constants, Å": [3.523, 3.523, 3.523], "r²SCAN bulk modulus, under a uniform stretch with no relaxation, GPa": 203, "supercell": "108 sites, about 11 Å or more from their images", "formation energy, eV per atom": {"r²SCAN": -0.42, "r²SCAN+rVV10": -0.41, "PBEsol": -0.45, "RPBE": -0.42}, "r²SCAN mean Bader charges, e": {"Ni": -0.68, "Al": 2.03}}, "traps": "In r²SCAN, the Al vacancy binds this guest by 5.88 eV. In r²SCAN, the Ni vacancy binds this guest by 4.83 eV. With vacancies in equilibrium, r²SCAN has at most about 10^-24 of the guests as interstitials at 400 °C. So a measured diffusivity would be that much lower, unless the guest moves faster with vacancies, which wasn't calculated. Such traps lower the effective diffusivity, but not the steady permeation by interstitials.", "values": {"migration barrier in all three dimensions, eV": {"static": {"r²SCAN": 0.5, "r²SCAN+rVV10": 0.52, "PBEsol": 0.66, "RPBE": 0.33}, "with zero-point energies": {"r²SCAN": 0.48, "r²SCAN+rVV10": 0.5, "PBEsol": 0.65, "RPBE": 0.32}}, "agreement": "r²SCAN, r²SCAN+rVV10, PBEsol and RPBE put the lowest static barrier from 0.33 to 0.66 eV, a spread of 66% of r²SCAN's value. Only r²SCAN is at its own minimum and saddle, which may explain part of that.", "diffusivity": {"log₁₀ D, with D in m²/s": {"100 °C": {"r²SCAN": -12.8, "r²SCAN+rVV10": -13.0, "PBEsol": -15.1, "RPBE": -10.6}, "400 °C": {"r²SCAN": -9.9, "r²SCAN+rVV10": -10.0, "PBEsol": -11.1, "RPBE": -8.7}, "800 °C": {"r²SCAN": -8.6, "r²SCAN+rVV10": -8.6, "PBEsol": -9.3, "RPBE": -7.8}}, "activation energy at 400 °C, eV": {"r²SCAN": 0.48, "r²SCAN+rVV10": 0.5, "PBEsol": 0.65, "RPBE": 0.31}, "log₁₀ D₀ at 400 °C, with D₀ in m²/s": {"r²SCAN": -6.3, "r²SCAN+rVV10": -6.2, "PBEsol": -6.2, "RPBE": -6.3}}, "log₁₀ of the permeability, in atoms m⁻¹ s⁻¹": {"under Ar": {"100 °C": {"r²SCAN": -138.0, "r²SCAN+rVV10": -137.4, "PBEsol": -130.1, "RPBE": -131.9}, "400 °C": {"r²SCAN": -69.4, "r²SCAN+rVV10": -69.1, "PBEsol": -65.0, "RPBE": -66.0}, "800 °C": {"r²SCAN": -37.6, "r²SCAN+rVV10": -37.4, "PBEsol": -34.8, "RPBE": -35.4}}}}, "the lowest form, in r²SCAN": {"form": "The guest lies 1.09 Å from the nearest site, which is one of Ni. Site with no atom of its own within 0.7 Å: Ni (1.1 Å from the guest). An atom of Ni (2.0 Å from the guest) lies off the sites, or shares one.", "guest's nearest atoms' distances, Å": {"Ni": [2.04, 2.14, 2.14, 2.14, 2.14, 2.61]}, "guest's Bader charge, e": -0.37, "guest's Bader volume, Å³": 12.1, "quanta of the guest's vibrations, meV": [33, 33, 44], "relaxation volume, Å³": 27.2, "strain energy of the fixed cell, eV": 0.4, "atoms around the guest (x y z from it, Å)": "Ni 0.00 2.04 0.00; Ni 0.00 -0.86 -1.96; Ni -1.96 -0.86 0.00; Ni 1.96 -0.86 0.00; Ni 0.00 -0.86 1.96; Ni 0.00 -2.61 0.00; Al -1.85 1.19 -1.85; Al 1.85 1.19 -1.85; Al -1.85 1.19 1.85; Al 1.85 1.19 1.85"}, "the highest saddle for travel in all three dimensions, in r²SCAN": {"on a hop in which": "the guest moves 1.48 Å", "form": "The guest lies 1.04 Å from the nearest site, which is one of Ni. Site with no atom of its own within 0.7 Å: Ni (1.0 Å from the guest). An atom of Ni (2.0 Å from the guest) lies off the sites, or shares one.", "guest's nearest atoms' distances, Å": {"Ni": [2.0, 2.09, 2.33, 2.45], "Al": [2.26, 2.54]}, "guest's Bader charge, e": -0.41, "guest's Bader volume, Å³": 12.9, "quanta of the guest's vibrations across the path, meV": [28, 43], "relaxation volume, Å³": 27.3, "strain energy of the fixed cell, eV": 0.4, "atoms around the guest (x y z from it, Å)": "Ni 0.33 -0.36 -1.94; Ni 0.36 1.81 0.99; Al -1.99 -0.33 1.02; Ni 0.33 -2.13 0.88; Ni -1.55 1.58 -1.06; Al 2.34 -0.29 0.94; Ni 0.31 -0.25 2.63; Ni -1.51 -2.06 -1.04; Ni 2.09 1.52 -1.01; Ni 2.06 -2.00 -1.00; Ni 0.27 1.70 -2.85; Ni -1.50 1.50 2.58; Al -1.72 -0.25 -2.86; Ni -3.28 -0.26 -0.98; Ni 0.29 3.31 -0.98"}, "path": {"about": "These hops can be repeated without end, with any steps between forms that differ by under 0.35 Å, which are taken to have no barrier and aren't listed. Energies here are r²SCAN's with the quicker settings, which can be 0.1 eV or more off, over form A, which is the lowest. A form with no energy wasn't fully relaxed in DFT, and its shape may be a learned potential's.", "forms": {"A": {"energy, eV": 0.0, "form": "The guest lies 1.09 Å from the nearest site, which is one of Ni. Site with no atom of its own within 0.7 Å: Ni (1.1 Å from the guest). An atom of Ni (2.0 Å from the guest) lies off the sites, or shares one.", "guest's nearest atoms' distances, Å": {"Ni": [2.04, 2.14, 2.14, 2.14, 2.14, 2.61]}}, "B": {"energy, eV": 0.13, "form": "The guest lies 1.49 Å from the nearest site, which is one of Ni.", "guest's nearest atoms' distances, Å": {"Ni": [2.04, 2.04, 2.04, 2.32, 2.32, 2.32]}}, "C": {"energy, eV": null, "form": "The guest lies 0.98 Å from the nearest site, which is one of Ni. Site with no atom of its own within 0.7 Å: Ni (1.0 Å from the guest). An atom of Ni (2.0 Å from the guest) lies off the sites, or shares one.", "guest's nearest atoms' distances, Å": {"Ni": [1.99, 2.15, 2.21], "Al": [2.3, 2.48]}}}, "hops": [{"from": "A", "to": "B", "in which": "the guest moves 0.6 Å and an atom of Ni moves 0.57 Å", "top, eV": 0.14}, {"from": "B", "to": "C", "in which": "the guest moves 1.48 Å", "top, eV": 0.5}, {"from": "C", "to": "B", "in which": "the guest moves 1.48 Å", "top, eV": 0.5}, {"from": "B", "to": "A", "in which": "the guest moves 0.6 Å and an atom of Ni moves 0.57 Å", "top, eV": 0.14}]}, "notes_on_the_results": {"doubts": ["The fixed cell holds 0.40 eV of strain with the lowest interstitial, and in a larger one its energy would probably be lower by half of that or more.", "The fixed cell holds 0.40 eV of strain with the highest saddle, and in a larger one its energy would probably be lower by half of that or more."]}, "run_times": ["a perfect crystal, relaxed in r²SCAN in VASP, 4 runs (1 to 4 atoms): 50 to 210 s each on 32 vCPUs (AMD EPYC, Intel Xeon).", "a perfect crystal, relaxed in PBEsol in VASP, 3 runs (1 to 4 atoms): 27 to 46 s each on 32 vCPUs (AMD EPYC, Intel Xeon).", "a perfect crystal, relaxed in RPBE in VASP, 3 runs (1 to 4 atoms): 27 to 111 s each on 32 vCPUs (AMD EPYC, Intel Xeon).", "a perfect crystal, relaxed in r²SCAN+rVV10 in VASP, 3 runs (1 to 4 atoms): 52 to 128 s each on 32 vCPUs (AMD EPYC, Intel Xeon).", "a reference gas, relaxed in r²SCAN in VASP, with its vibrations (1 atoms): 55 s on 16 vCPUs (AMD EPYC).", "a reference gas, relaxed in PBEsol in VASP, with its vibrations (1 atoms): 25 s on 16 vCPUs (Intel Xeon).", "a reference gas, relaxed in RPBE in VASP, with its vibrations (1 atoms): 31 s on 16 vCPUs (AMD EPYC).", "a reference gas, relaxed in r²SCAN+rVV10 in VASP, with its vibrations (1 atoms): 80 s on 16 vCPUs (Intel Xeon).", "single points in r²SCAN and r²SCAN+rVV10 in VASP, with Bader charges by critic2, and r²SCAN's levels on the fine mesh, 4 runs (108 to 109 atoms): 1,723 to 6,057 s each on 32 vCPUs (AMD EPYC, Intel Xeon).", "a PBEsol single point in VASP, on the coarse mesh, 4 runs (108 to 109 atoms): 442 to 1,348 s each on 16 vCPUs (AMD EPYC, Intel Xeon).", "a RPBE single point in VASP, on the coarse mesh, 4 runs (108 to 109 atoms): 707 to 884 s each on 16 vCPUs (AMD EPYC).", "a search for forms and paths with the learned potential PET-MAD-S 1.6, which only proposes structures (109 atoms): 660 s on 8 vCPUs (AMD EPYC).", "a search for forms and paths with the learned potential PET-OMat-S 1.0, which only proposes structures (109 atoms): 651 s on 8 vCPUs (AMD EPYC).", "the choice of the next runs, with any further paths from the learned potential PET-MAD-S 1.6, 12 runs: 3 to 363 s each on 4 vCPUs (AMD EPYC, Intel Xeon).", "a r²SCAN single point in VASP, to screen a proposed structure, 41 runs (109 atoms): 736 to 2,049 s each on 16 vCPUs (AMD EPYC, Intel Xeon).", "a r²SCAN relaxation in VASP, with the guest's force constants, 6 runs (109 atoms): 1,566 to 6,861 s each on 32 vCPUs (AMD EPYC, Intel Xeon).", "a r²SCAN search for a saddle in VASP, with the guest's force constants and a descent to its ends, 8 runs (109 atoms): 1,787 to 5,821 s each on 32 vCPUs (AMD EPYC, Intel Xeon).", "a r²SCAN search for a saddle in VASP, from an elastic band, with the guest's force constants and a descent to its ends, 3 runs (109 atoms): 6,340 to 23,664 s each on 32 vCPUs (AMD EPYC).", "PBEsol single points in VASP, with and without spin, 2 runs (109 atoms): 2,223 to 2,395 s each on 16 vCPUs (AMD EPYC)."]}